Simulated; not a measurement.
{"material": "amorphous Si₆₂Al₃₁Y₇ oxynitride with 26% N", "family": "silicate, aluminate and oxynitride glasses", "design": {"Al": 31, "Mg": 0, "Sr": 0, "La": 0, "Y": 7, "Sc": 0, "Ta": 0, "Ti": 0, "nitrogen": 26}, "nominal_atomic_percent": {"Si": 23.83, "Al": 11.91, "Y": 2.69, "O": 45.56, "N": 16.01}, "method": "One small cell of this glass, which a learned potential quenched from the melt. r²SCAN in the DFT code relaxed the atoms without spin, in a cell whose volume the potential had set, and HSE06 was run on the result. A gap lies between a cell's highest filled and lowest empty levels at Γ, so tail and defect states count. The formation energy is from the elements' crystals and O₂ and N₂ molecules, with no correction. The quench is many orders of magnitude faster than any real melt's, and the glass has no hydrogen or pores, so a deposited film may be denser or lighter. This composition may crystallise, unmix or lose nitrogen when it is really melted.", "check_against_measurements": "None of these values has been checked against measurements.", "atoms_in_the_cell": {"Al": 9, "N": 13, "O": 35, "Si": 19, "Y": 2}, "shows_crystalline_order": false, "formation_energy_ev_per_atom": -2.42, "r2scan_gap_ev": 3.428, "hse06_gap_ev": 4.316, "relaxation": {"converged": true, "steps": 7, "energy_change_ev": -0.155, "largest_force_left_ev_per_angstrom": 0.054}, "structure_from_the_learned_potential": {"cubic_cell_side_angstrom": 9.96, "positions_angstrom": {"Al": [[8.622, 2.858, 4.677], [5.613, 9.199, 1.119], [5.531, 8.327, 6.296], [2.928, 5.449, 7.625], [4.533, 8.009, 8.812], [3.735, 0.711, 6.763], [6.603, 1.007, 5.617], [2.293, 9.381, 4.15], [2.88, 8.22, 1.604]], "N": [[7.307, 3.062, 1.151], [0.987, 8.386, 1.398], [2.2, 3.242, 3.191], [2.365, 0.44, 5.665], [9.333, 6.872, 6.039], [3.016, 4.044, 0.595], [9.63, 3.25, 3.128], [7.911, 0.894, 8.925], [7.197, 9.166, 6.713], [6.21, 8.181, 2.508], [3.653, 9.106, 3.018], [5.728, 2.725, 8.989], [4.555, 4.531, 7.187]], "O": [[8.693, 4.375, 5.508], [4.032, 8.81, 0.348], [5.456, 5.147, 0.615], [1.088, 5.313, 4.575], [6.796, 5.819, 6.054], [0.622, 5.659, 2.084], [0.363, 6.301, 9.564], [9.168, 3.201, 8.689], [7.041, 5.018, 8.58], [8.826, 8.309, 8.3], [2.091, 6.626, 6.627], [6.521, 0.794, 1.496], [7.023, 2.13, 3.935], [1.017, 0.509, 3.135], [8.789, 8.943, 3.066], [4.931, 7.435, 4.928], [2.492, 1.589, 1.042], [9.766, 9.488, 5.944], [8.026, 1.941, 6.338], [4.736, 2.615, 2.438], [8.508, 7.121, 1.308], [5.593, 9.762, 4.8], [6.311, 8.753, 9.467], [5.512, 7.054, 7.646], [3.38, 6.549, 1.693], [1.396, 7.933, 4.388], [0.299, 1.934, 5.078], [4.353, 9.168, 7.425], [3.304, 2.036, 7.874], [9.22, 0.818, 1.246], [3.56, 6.389, 9.086], [0.394, 1.339, 7.601], [1.601, 4.362, 7.906], [5.204, 1.787, 6.432], [7.922, 6.443, 3.766]], "Si": [[5.943, 5.497, 7.392], [3.823, 5.497, 0.579], [0.177, 6.869, 1.073], [8.811, 8.408, 6.634], [7.483, 9.27, 8.47], [1.103, 6.728, 5.373], [7.856, 1.476, 0.583], [9.958, 9.57, 2.104], [0.888, 4.508, 3.16], [0.819, 0.759, 6.125], [6.309, 2.283, 2.391], [4.754, 2.887, 7.696], [3.188, 2.851, 1.795], [7.806, 7.66, 2.675], [6.364, 3.969, 9.841], [0.917, 2.153, 3.497], [8.166, 5.857, 5.229], [5.062, 8.536, 3.741], [8.764, 1.904, 7.843]], "Y": [[1.69, 2.669, 9.238], [9.558, 5.251, 8.003]]}}, "structure_relaxed_by_dft": {"cubic_cell_side_angstrom": 9.96, "positions_angstrom": {"Al": [[8.606, 2.869, 4.683], [5.587, 9.2, 1.126], [5.52, 8.303, 6.293], [2.946, 5.433, 7.604], [4.47, 8.001, 8.801], [3.746, 0.725, 6.755], [6.596, 0.979, 5.615], [2.31, 9.385, 4.14], [2.866, 8.215, 1.594]], "N": [[7.301, 3.067, 1.148], [0.973, 8.379, 1.408], [2.159, 3.244, 3.126], [2.367, 0.424, 5.664], [9.357, 6.881, 6.027], [3.023, 4.036, 0.583], [9.608, 3.285, 3.169], [7.935, 0.89, 8.927], [7.188, 9.173, 6.712], [6.189, 8.169, 2.509], [3.664, 9.118, 2.994], [5.739, 2.703, 9.015], [4.587, 4.535, 7.226]], "O": [[8.645, 4.376, 5.537], [4.021, 8.825, 0.334], [5.445, 5.141, 0.609], [1.053, 5.309, 4.574], [6.817, 5.916, 6.101], [0.656, 5.66, 2.064], [0.382, 6.326, 9.556], [9.172, 3.202, 8.692], [7.059, 5.016, 8.595], [8.827, 8.316, 8.292], [2.091, 6.624, 6.622], [6.531, 0.792, 1.506], [7.027, 2.1, 3.939], [1.003, 0.518, 3.129], [8.765, 8.936, 3.047], [4.897, 7.422, 4.927], [2.558, 1.568, 1.042], [9.76, 9.482, 5.939], [8.022, 1.936, 6.344], [4.762, 2.622, 2.43], [8.502, 7.089, 1.313], [5.577, 9.738, 4.811], [6.336, 8.769, 9.489], [5.505, 7.068, 7.682], [3.388, 6.554, 1.689], [1.422, 7.927, 4.367], [0.283, 1.927, 5.068], [4.336, 9.16, 7.408], [3.329, 2.045, 7.875], [9.205, 0.833, 1.254], [3.525, 6.393, 9.083], [0.394, 1.336, 7.59], [1.621, 4.349, 7.914], [5.226, 1.772, 6.451], [7.912, 6.446, 3.771]], "Si": [[5.967, 5.514, 7.426], [3.814, 5.497, 0.573], [0.169, 6.862, 1.069], [8.809, 8.404, 6.636], [7.481, 9.272, 8.469], [1.12, 6.729, 5.349], [7.837, 1.487, 0.582], [9.949, 9.572, 2.105], [0.882, 4.515, 3.152], [0.819, 0.758, 6.118], [6.321, 2.29, 2.392], [4.779, 2.884, 7.715], [3.206, 2.851, 1.779], [7.783, 7.646, 2.66], [6.361, 3.974, 9.845], [0.888, 2.17, 3.482], [8.171, 5.876, 5.243], [5.046, 8.516, 3.742], [8.775, 1.908, 7.842]], "Y": [[1.718, 2.647, 9.272], [9.614, 5.256, 7.983]]}}, "run_times": ["a learned potential's quench at 7 K/ps in LAMMPS, 4 melts to a run, 4 runs (398 to 401 atoms): 4,407 to 5,188 s each on 4 vCPUs (AMD EPYC).", "a learned potential's quench of 6 small cells in LAMMPS (81 atoms): 313 s on 4 vCPUs (AMD EPYC).", "r²SCAN relaxation, 6 runs (78 to 83 atoms): 20 to 56 s each on 16 vCPUs (AMD EPYC, Intel Xeon).", "r²SCAN single point, 6 runs (78 to 83 atoms): 7 to 10 s each on 16 vCPUs (AMD EPYC, Intel Xeon).", "HSE06 single point, 6 runs (78 to 83 atoms): 17 to 35 s each on 16 vCPUs (AMD EPYC, Intel Xeon)."]}